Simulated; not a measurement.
{"material": "Fm-3m NiSi₂(110) on F-43m BN(110)", "family": "metals on semiconductors and insulators", "design": {"substrate": "BN F-43m", "film": "NiSi2", "fit": 1}, "method": "One abrupt interface between two stoichiometric slabs in vacuum, at 0 K, with the film strained to the substrate. Indices are on the axes of each space group's standard setting. Each crystal was relaxed beforehand in r²SCAN+rVV10 in VASP. The learned potential PET-MAD ranked its faces and endings, and with D3 chose the arrangement, and but for magnetic metals and some other magnets set the film's thinning and inner displacements and each slab's far face, which DFT holds as they are. r²SCAN+rVV10 in our DFT code (PAW, 480 eV, dipole correction) relaxed up to 6 Å on each side of the interface, and the same atoms of each slab alone, for up to three pairs of endings. The values are those of the pair with the highest work of separation less the cost of its two cuts, which is the potential's less what the bare slabs gain in DFT. Band edges are those of the unstrained bulk crystals in HSE06, plus any spin–orbit shift from r²SCAN in VASP, lined up by the atoms' potentials in each slab's middle, and followed to the interface along any field there.", "check_against_measurements": {"summary": "The barriers were compared with published measurements on 249 pairs, whatever face was measured and with a pair's two barriers related by its measured gap, and were 0.45 eV off for electrons and 0.53 for holes (root mean square), with the largest misses on wide gaps. Their differences between two substrates under one metal beat predicting none, though for electrons only narrowly without the gaps of over 5 eV, but those between two metals on one substrate didn't: they were 0.44 eV off against 0.38, though 70% of those measured at 0.2 eV or more had the right sign. The works were compared with those of 62 pairs, mostly from liquid drops on ceramics or glass and then raised by 28% (the median by which the solid metals' calculated surface energies exceed their liquids' measured surface tensions), and were 0.76 J/m² too high on average, most of all on nitrides, SiC and diamond, and their differences were worse than predicting none (1.04 against 0.54 J/m²). The dipole is unchecked. Where two metals' barriers were calculated to differ by 0.65 eV or more, the measured difference was typically a third of that, so a ranking of metals is the calculation's, and may not hold in real contacts. The 25 electron barriers that were calculated at 0.6 eV or less, with 1.5 eV or more for holes, were 0.5 eV too low on average. About a fifth of the library was added after this comparison: most of its magnets, ordered alloys and semimetals, every crystal of over 24 atoms, and those with Pr, Nd or a noble gas. Eleven electron barriers with those metals, seven of them Cr's, were then 0.77 eV off, or 0.43 without Cr on BN, which was 2.2 eV too low. Three more were stopped unfinished.", "properties": {"electron barrier": {"bar": "missed, with an error in a change of substrate of 0.63 eV, against a bar of 0.40 and 1.31 for predicting no change", "least_change_taken_as_resolved": "0.65 eV"}, "hole barrier": {"bar": "missed, with an error in a change of substrate of 0.80 eV, against a bar of 0.40 and 1.71 for predicting no change", "least_change_taken_as_resolved": "0.8 eV"}}, "failed": {"a barrier's change between two metals on one substrate": "an error of 0.44 eV, against a bar of 0.40 and 0.38 for predicting no change", "work of separation": "an error in a change of 1.04 J/m², against a bar of 0.45 and 0.54 for predicting no change"}}, "known_limit": "Against measurements of liquid metals on crystals with a gap, this method's works of separation did worse than predicting no change. They are those of ideal, clean faces, and can be many times the measured ones, above all on diamond, SiC and nitrides. Our DFT code often warns that a k-mesh, which is shifted off Γ, lacks the crystal's symmetry. For 107 bulk crystals with that warning, the HSE06 gaps were within 0.1 eV of VASP's. Its effect on the slabs is untested.", "warnings": ["Nothing tests how far the two crystals would react in time, or whether this interface could be grown. Other faces, endings or oxygen contents can give very different values."], "substrate": {"formula": "BN", "space_group": "F-43m", "lattice_lengths_A": [3.611, 3.611, 3.611], "face": "(110)", "cells_in_the_ending": 1, "outer_planes_before_relaxing": "BN, BN at 1.3 Å, BN at 2.6 Å", "on_the_relaxed_bare_face": "each element's outermost atom lies at a depth of 0.0 Å for N and 0.2 Å for B", "hse06_gap_eV": 5.79, "r2scan_rvv10_gap_without_spin_orbit_coupling_eV": 4.96, "spin_orbit_coupling_included": false, "bare_ionisation_energy_eV": 7.97, "bare_electron_affinity_eV": 2.17}, "film": {"formula": "NiSi2", "space_group": "Fm-3m", "lattice_lengths_A": [5.375, 5.375, 5.375], "face": "(110)", "cells_in_the_ending": 1, "outer_planes_before_relaxing": "NiSi₂, NiSi₂ at 1.9 Å", "on_the_relaxed_bare_face": "each element's outermost atom lies at a depth of 0.0 Å for Si and 0.1 Å for Ni", "note": "The lattice lengths are the unstrained crystal's, and the bare levels the strained film's.", "bare_work_function_eV": 4.6}, "fit": "1 cell of NiSi₂(110) on 2 of BN(110), with [1-10] along [001], in 18.4 Å² and 65 atoms; the film is strained by −5.0% and −5.0% in the plane and +5.0% along its normal", "values": {"electron_barrier_eV": 2.14, "hole_barrier_eV": 3.65, "work_of_separation_J_per_m2": 0.85, "shortest_distance_across_A": 2.0, "interface_dipole_eV": 0.29}, "standard_errors": {}, "definitions": {"electron_barrier_eV": "The substrate's conduction edge less the Fermi level.", "hole_barrier_eV": "The Fermi level less the substrate's valence edge.", "work_of_separation_J_per_m2": "The energy to part the interface into two relaxed slabs, with the film still strained.", "shortest_distance_across_A": "The shortest distance between an atom of the substrate and one of the film.", "interface_dipole_eV": "How far joining raises the film's levels against the substrate's, from where a common vacuum level puts them."}, "search": ["the learned potential PET-MAD, with D3's dispersion, relaxed 32 placings, and has a work of separation of 1.01 J/m² for this one", "BN ends, before relaxing and in one cell of its face, in BN, BN at 1.3 Å, BN at 2.6 Å", "NiSi₂ ends, before relaxing and in one cell of its face, in NiSi₂, NiSi₂ at 1.9 Å"], "other_endings": [], "bonding": "shortest distance across 2.00 Å (Si–N, the film's atom first); contacts within 1.17 times their covalent radii and 0.7 Å of both atoms' shortest: Si–N 10.8 per nm² at 2.00 Å, Ni–B 5.4 per nm² at 2.12 Å", "structure": {"cell_A": [[0.0, 3.611, 0.0], [-5.106, 0.0, 0.0], [0.0, 0.0, 40.32]], "symbols": "B N B N B N B N B N B N B N B N B N B N B N B N B N B N B N B N B N B N B N B N B N B N Ni Si Si Ni Si Si Ni Si Si Ni Si Si Ni Si Si Ni Si Si Ni Si Si", "substrate_atoms": 44, "positions_from_the_learned_potential_A": [[-2.55, 3.42, 7.01], [-1.28, 2.76, 6.79], [-1.28, 1.8, 8.02], [-2.55, 0.92, 8.03], [-2.55, 3.61, 9.36], [-1.28, 2.71, 9.34], [-1.28, 1.81, 10.61], [-2.55, 0.9, 10.61], [-2.55, 3.61, 11.89], [-1.28, 2.71, 11.89], [-1.28, 1.81, 13.16], [-2.55, 0.9, 13.16], [-2.55, 0.0, 14.44], [-1.28, 2.71, 14.44], [-1.28, 1.81, 15.72], [-2.55, 0.9, 15.72], [-2.55, 3.6, 16.95], [-1.28, 2.71, 16.99], [-1.27, 1.81, 18.26], [-2.55, 0.93, 18.27], [-2.55, 3.47, 19.28], [-1.29, 2.76, 19.51], [-0.0, 3.42, 7.01], [-3.83, 2.76, 6.79], [-3.83, 1.8, 8.02], [-0.0, 0.92, 8.03], [-5.11, 3.61, 9.36], [-3.83, 2.71, 9.34], [-3.83, 1.81, 10.61], [-5.11, 0.9, 10.61], [0.0, 3.61, 11.89], [-3.83, 2.71, 11.89], [-3.83, 1.81, 13.16], [-5.11, 0.9, 13.16], [-5.11, 0.0, 14.44], [-3.83, 2.71, 14.44], [-3.83, 1.81, 15.72], [0.0, 0.9, 15.72], [-0.0, 0.01, 16.98], [-3.83, 2.71, 16.99], [-3.84, 1.81, 18.26], [-0.0, 0.93, 18.3], [-5.11, 3.61, 19.56], [-3.81, 2.76, 19.51], [-0.0, 0.34, 33.41], [-3.73, 2.15, 33.52], [-1.38, 2.15, 33.53], [-2.55, 2.14, 31.4], [-1.24, 0.34, 31.55], [-3.87, 0.34, 31.55], [-5.1, 0.33, 29.53], [-3.79, 2.14, 29.52], [-1.31, 2.14, 29.52], [-2.55, 2.14, 27.57], [-1.22, 0.33, 27.57], [-3.88, 0.33, 27.57], [-5.1, 0.33, 25.64], [-3.8, 2.14, 25.6], [-1.31, 2.14, 25.6], [-2.55, 2.14, 23.77], [-1.23, 0.34, 23.59], [-3.87, 0.34, 23.59], [-5.11, 0.42, 21.7], [-3.75, 2.18, 21.38], [-1.35, 2.17, 21.38]], "relaxed_positions_A": [[-2.55, 3.42, 7.01], [-1.28, 2.76, 6.79], [-1.28, 1.8, 8.02], [-2.55, 0.92, 8.03], [-2.55, 3.61, 9.36], [-1.28, 2.71, 9.34], [-1.28, 1.81, 10.61], [-2.55, 0.9, 10.61], [-2.55, 3.61, 11.89], [-1.28, 2.71, 11.89], [-1.28, 1.81, 13.16], [-2.55, 0.9, 13.16], [-2.55, 0.0, 14.44], [-1.28, 2.71, 14.44], [-1.28, 1.81, 15.72], [-2.55, 0.9, 15.72], [-2.55, 3.6, 16.96], [-1.28, 2.71, 16.99], [-1.26, 1.79, 18.28], [-2.55, 0.91, 18.27], [-2.55, 3.45, 19.29], [-1.3, 2.74, 19.51], [-0.0, 3.42, 7.01], [-3.83, 2.76, 6.79], [-3.83, 1.8, 8.02], [-0.0, 0.92, 8.03], [-5.11, 3.61, 9.36], [-3.83, 2.71, 9.34], [-3.83, 1.81, 10.61], [-5.11, 0.9, 10.61], [0.0, 3.61, 11.89], [-3.83, 2.71, 11.89], [-3.83, 1.81, 13.16], [-5.11, 0.9, 13.16], [-5.11, 0.0, 14.44], [-3.83, 2.71, 14.44], [-3.83, 1.81, 15.72], [0.0, 0.9, 15.72], [-0.0, 0.0, 17.01], [-3.83, 2.71, 16.99], [-3.84, 1.79, 18.28], [0.0, 0.92, 18.31], [-5.11, 3.59, 19.61], [-3.81, 2.74, 19.51], [-0.0, 0.37, 33.48], [-3.74, 2.18, 33.59], [-1.38, 2.18, 33.59], [-2.56, 2.17, 31.46], [-1.24, 0.37, 31.62], [-3.87, 0.37, 31.62], [-5.11, 0.37, 29.6], [-3.79, 2.17, 29.59], [-1.31, 2.17, 29.59], [-2.55, 2.17, 27.64], [-1.22, 0.36, 27.64], [-3.88, 0.36, 27.64], [-5.11, 0.37, 25.71], [-3.79, 2.17, 25.64], [-1.32, 2.17, 25.64], [-2.55, 2.17, 23.79], [-1.23, 0.37, 23.61], [-3.88, 0.37, 23.61], [-5.11, 0.38, 21.69], [-3.75, 2.15, 21.41], [-1.36, 2.15, 21.41]], "largest_force_eV_per_A": 0.044}, "run_times": ["structure search with the learned potential PET-MAD and D3 (65 atoms): 134 s on 16 vCPUs (Intel Xeon).", "r²SCAN+rVV10 potentials and edges of a bulk crystal in our DFT code (2 atoms): 5 s on 16 vCPUs (AMD EPYC).", "HSE06 band edges of a bulk crystal in our DFT code (2 atoms): 6 s on 16 vCPUs (AMD EPYC).", "r²SCAN+rVV10 relaxation of a slab in our DFT code, 3 runs (21 to 65 atoms): 50 to 234 s each on 16 vCPUs (AMD EPYC, Intel Xeon).", "r²SCAN+rVV10 single point of a slab in our DFT code, 3 runs (21 to 65 atoms): 15 to 108 s each on 16 vCPUs (AMD EPYC, Intel Xeon)."]}